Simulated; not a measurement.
{"formula": "Ca2Ta2O7", "space_group": "Cmc2_1", "property": "surface energy and band edges", "of": {"face": "(1 1 0)", "termination": "O, with Ta at 0.16 Å beneath it as cut"}, "method": {"name": "r²SCAN on a slab", "program": "dft"}, "notes": ["The cut parts a slightly buckled plane of atoms, and a face that ends in the whole plane can have very different values.", "The cut breaks 13.4 Ca–O (2.40 to 2.83 Å) and 8.0 Ta–O (1.97 to 2.06 Å) bonds per nm², for the two new faces together.", "The slab is bare and stoichiometric. A learned potential (PET-OMat) chose its cut and starting positions, from which r²SCAN relaxed it, with its middle held.", "The values leave out spin–orbit coupling.", "The remaining notes are on the crystal's structure and ground state.", "In a wide-gap oxide of Ti, V, Nb, Ta, Mo or W, the gap in r²SCAN is typically 0 to 15% below the measured edge of absorption, by our tests."], "caution": "Some of these results are doubtful; see the notes after them.", "structure": {"cell": {"a": 3.902, "b": 26.639, "c": 5.546}, "sites": [["Ca", "4a", 0, 0.0557, 0], ["Ca", "4a", 0, 0.2164, 0.4353], ["Ta", "4a", 0, 0.34, 0.4627], ["Ta", "4a", 0, 0.4458, 0.9771], ["O", "4a", 0, 0.0443, 0.4724], ["O", "4a", 0, 0.148, 0.9757], ["O", "4a", 0, 0.2864, 0.6836], ["O", "4a", 0, 0.2981, 0.194], ["O", "4a", 0, 0.3906, 0.766], ["O", "4a", 0, 0.4104, 0.2812], ["O", "4a", 0, 0.488, 0.6679]], "relaxed_in": "r²SCAN", "starting_structure": "a guess, made by putting other elements into another crystal's structure, and relaxing or resizing it with learned potentials", "slab": {"atoms": 110, "thickness_A": 19.3, "surface_cell": {"a": 5.55, "b": 13.46, "gamma": 90.0}}}, "values": {"surface_energy_J_per_m2": null, "ionisation_energy_eV": null, "electron_affinity_eV": null}, "ground_state": {"method": "r²SCAN", "program": "dft", "energy_above_hull_meV_per_atom": 20, "magnetic_order": "none"}, "notes_on_the_results": {"notes": ["More than 3.5 Å below the face, neighbouring atoms move 0.6 Å against each other as the slab relaxes, so it may no longer be a piece of this crystal. So its figures are unreliable, and none is given as a value.", "The remaining notes are on the crystal's structure and ground state.", "The crystal lies 20 meV per atom above another structure of this formula, one built by analogy with a form of Ca₂Nb₂O₇, in space group P2_1."], "on_the_method": {"known_error": "None applies, since it gives no value."}}, "run_times": {"this_property": ["The learned potential PET-OMat, first guess at the structure, which DFT may not use (22 atoms): 17 s on 4 vCPUs (AMD EPYC).", "The learned potential PET-OMat, screening and relaxations of candidate slabs, 6 runs: from 8 s (at most 128 atoms) to 13 min (at most 128 atoms, 12 faces) on 16 vCPUs (AMD EPYC), summing to 24 min.", "r²SCAN relaxation in a fixed cell, 8 runs (cell with vacuum): from 10 s (22 atoms, 15 k-points, 7 steps) to 2.2 min (198 atoms, 3 k-points, 9 steps) on 16 vCPUs (AMD EPYC), summing to 7.3 min.", "r²SCAN single point, 6 runs (22 atoms): from 21 s (48 k-points) to 76 s (52 k-points) on 4 vCPUs, summing to 3.3 min.", "r²SCAN single point, 11 runs: from 14 s (66 atoms, 3 k-points, cell with vacuum) to 11 min (110 atoms, 56 k-points, cell with vacuum) on 16 vCPUs (AMD EPYC), summing to 20 min.", "r²SCAN single point with band energies, 4 runs (cell with vacuum): from 64 s (44 atoms, 24 k-points, bands at 33 k-points) to 6.1 min (198 atoms, 4 k-points, bands at 13 k-points) on 16 vCPUs (AMD EPYC), summing to 12 min.", "r²SCAN single point with band energies (22 atoms, 36 k-points, bands at 1 k-point): 13 s on 4 vCPUs (AMD EPYC).", "HSE06 single point with band energies (22 atoms, 36 k-points, bands at 2 k-points): 33 s on 16 vCPUs (AMD EPYC).", "HSE06 single point, 2 runs (cell with vacuum): 26 s (22 atoms, 12 k-points) and 88 s (66 atoms, 3 k-points) on 16 vCPUs (AMD EPYC).", "Together these used 18 vCPU-hours.", "These runs were for 5 cuts of its faces together."]}}